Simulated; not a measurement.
{"material": "P6/mmm HfB₂(10-11) on P4₂/nmc HfO₂(100)", "family": "metals on semiconductors and insulators", "design": {"substrate": "HfO2 P4_2/nmc", "film": "HfB2", "fit": 1}, "method": "One abrupt interface between two stoichiometric slabs in vacuum, at 0 K, with the film strained to the substrate. Indices are on the axes of each space group's standard setting. Each crystal was relaxed beforehand in r²SCAN+rVV10 in VASP. The learned potential PET-MAD ranked its faces and endings, and with D3 chose the arrangement, and but for magnetic metals and some other magnets set the film's thinning and inner displacements and each slab's far face, which DFT holds as they are. r²SCAN+rVV10 in our DFT code (PAW, 480 eV, dipole correction) relaxed up to 6 Å on each side of the interface, and the same atoms of each slab alone, for up to three pairs of endings. The values are those of the pair with the highest work of separation less the cost of its two cuts, which is the potential's less what the bare slabs gain in DFT. Band edges are those of the unstrained bulk crystals in HSE06, plus any spin–orbit shift from r²SCAN in VASP, lined up by the atoms' potentials in each slab's middle, and followed to the interface along any field there.", "check_against_measurements": {"summary": "The barriers were compared with published measurements on 249 pairs, whatever face was measured and with a pair's two barriers related by its measured gap, and were 0.45 eV off for electrons and 0.53 for holes (root mean square), with the largest misses on wide gaps. Their differences between two substrates under one metal beat predicting none, though for electrons only narrowly without the gaps of over 5 eV, but those between two metals on one substrate didn't: they were 0.44 eV off against 0.38, though 70% of those measured at 0.2 eV or more had the right sign. The works were compared with those of 62 pairs, mostly from liquid drops on ceramics or glass and then raised by 28% (the median by which the solid metals' calculated surface energies exceed their liquids' measured surface tensions), and were 0.76 J/m² too high on average, most of all on nitrides, SiC and diamond, and their differences were worse than predicting none (1.04 against 0.54 J/m²). The dipole is unchecked. Where two metals' barriers were calculated to differ by 0.65 eV or more, the measured difference was typically a third of that, so a ranking of metals is the calculation's, and may not hold in real contacts. The 25 electron barriers that were calculated at 0.6 eV or less, with 1.5 eV or more for holes, were 0.5 eV too low on average. About a fifth of the library was added after this comparison: most of its magnets, ordered alloys and semimetals, every crystal of over 24 atoms, and those with Pr, Nd or a noble gas. Eleven electron barriers with those metals, seven of them Cr's, were then 0.77 eV off, or 0.43 without Cr on BN, which was 2.2 eV too low. Three more were stopped unfinished.", "properties": {"electron barrier": {"bar": "missed, with an error in a change of substrate of 0.63 eV, against a bar of 0.40 and 1.31 for predicting no change", "least_change_taken_as_resolved": "0.65 eV"}, "hole barrier": {"bar": "missed, with an error in a change of substrate of 0.80 eV, against a bar of 0.40 and 1.71 for predicting no change", "least_change_taken_as_resolved": "0.8 eV"}}, "failed": {"a barrier's change between two metals on one substrate": "an error of 0.44 eV, against a bar of 0.40 and 0.38 for predicting no change", "work of separation": "an error in a change of 1.04 J/m², against a bar of 0.45 and 0.54 for predicting no change"}}, "known_limit": "Against measurements of liquid metals on crystals with a gap, this method's works of separation did worse than predicting no change. They are those of ideal, clean faces, and can be many times the measured ones, above all on diamond, SiC and nitrides.", "warnings": ["Nothing tests how far the two crystals would react in time, or whether this interface could be grown. Other faces, endings or oxygen contents can give very different values."], "caution": "Some of these results are doubtful; see the notes after them.", "substrate": {"formula": "HfO2", "space_group": "P4_2/nmc", "lattice_lengths_A": [3.564, 3.564, 5.152], "face": "(100)", "cells_in_the_ending": 1, "outer_planes_before_relaxing": "HfO₂, HfO₂ at 1.8 Å", "on_the_relaxed_bare_face": "each element's outermost atom lies at a depth of 0.0 Å for O and 0.3 Å for Hf", "hse06_gap_eV": 6.3, "r2scan_rvv10_gap_without_spin_orbit_coupling_eV": 5.16, "spin_orbit_coupling_included": true, "bare_ionisation_energy_eV": 7.18, "bare_electron_affinity_eV": 0.88}, "film": {"formula": "HfB2", "space_group": "P6/mmm", "lattice_lengths_A": [3.133, 3.133, 3.475], "face": "(10-11)", "cells_in_the_ending": 1, "outer_planes_before_relaxing": "B, Hf at 0.4 Å, B at 0.7 Å, B at 2.1 Å", "on_the_relaxed_bare_face": "each element's outermost atom lies at a depth of 0.0 Å for B and 0.2 Å for Hf", "note": "The lattice lengths are the unstrained crystal's, and the bare levels the strained film's.", "bare_work_function_eV": 4.34}, "fit": "4 cells of HfB₂(10-11) on 3 of HfO₂(100), with [1-210] along [011], in 55.1 Å² and 171 atoms; the film is strained by +0.9% and −1.2% in the plane and +0.2% along its normal", "values": {"electron_barrier_eV": 1.86, "hole_barrier_eV": 4.44, "work_of_separation_J_per_m2": 2.0, "shortest_distance_across_A": 1.53, "interface_dipole_eV": 1.6}, "standard_errors": {}, "definitions": {"electron_barrier_eV": "The substrate's conduction edge less the Fermi level.", "hole_barrier_eV": "The Fermi level less the substrate's valence edge.", "work_of_separation_J_per_m2": "The energy to part the interface into two relaxed slabs, with the film still strained.", "shortest_distance_across_A": "The shortest distance between an atom of the substrate and one of the film.", "interface_dipole_eV": "How far joining raises the film's levels against the substrate's, from where a common vacuum level puts them."}, "search": ["the learned potential PET-MAD, with D3's dispersion, relaxed 32 placings, and has a work of separation of 2.34 J/m² for this one", "HfO₂ ends, before relaxing and in one cell of its face, in HfO₂, HfO₂ at 1.8 Å", "HfB₂ ends, before relaxing and in one cell of its face, in B, Hf at 0.4 Å, B at 0.7 Å, B at 2.1 Å"], "other_endings": [], "bonding": "shortest distance across 1.53 Å (B–O, the film's atom first); contacts within 1.17 times their covalent radii and 0.7 Å of both atoms' shortest: B–O 1.8 per nm² at 1.53 Å, Hf–O 7.3 per nm² at 2.17–2.52 Å, B–Hf 9.1 per nm² at 2.35–3.02 Å", "structure": {"cell_A": [[3.564, 5.152, 0.0], [-7.128, 5.152, 0.0], [0.0, 0.0, 44.8]], "symbols": "Hf O O Hf O O Hf O O Hf O O Hf O O Hf O O Hf O O Hf O O Hf O O Hf O O Hf O O Hf O O Hf O O Hf O O Hf O O Hf O O Hf O O Hf O O Hf O O Hf O O Hf O O Hf O O Hf O O Hf O O Hf O O Hf O O Hf O O Hf O O Hf O O Hf O O Hf O O Hf O O Hf O O B Hf B B Hf B B Hf B B Hf B B Hf B B Hf B B Hf B B Hf B B Hf B B Hf B B Hf B B Hf B B Hf B B Hf B B Hf B B Hf B B Hf B B Hf B B Hf B B Hf B B Hf B B Hf B B Hf B B Hf B", "substrate_atoms": 99, "positions_from_the_learned_potential_A": [[-3.56, 7.2, 7.06], [-1.78, 6.06, 6.72], [-1.78, 8.49, 6.79], [-1.78, 4.68, 8.33], [-3.56, 5.85, 8.58], [-3.57, 8.47, 8.62], [-3.56, 7.67, 10.56], [-1.78, 6.72, 10.54], [-5.35, 4.14, 10.39], [-1.78, 5.15, 12.23], [-3.56, 6.19, 12.23], [-3.56, 8.77, 12.23], [-3.56, 7.73, 14.01], [-1.78, 6.69, 14.01], [-5.35, 4.11, 14.01], [-1.78, 5.15, 15.79], [-3.56, 6.19, 15.79], [-3.56, 8.77, 15.79], [-3.56, 7.73, 17.57], [-1.78, 6.69, 17.57], [-5.35, 4.11, 17.57], [-1.78, 5.15, 19.36], [-3.56, 6.19, 19.36], [-3.56, 8.77, 19.36], [-3.57, 7.77, 21.14], [-1.86, 6.75, 20.96], [-5.47, 4.11, 21.26], [-1.67, 4.84, 23.18], [-3.34, 6.14, 23.16], [-4.06, 8.59, 23.09], [-3.32, 7.47, 24.77], [-1.43, 6.19, 24.91], [-1.8, 8.81, 24.29], [-0.0, 2.05, 7.06], [-5.35, 6.06, 6.72], [1.78, 3.34, 6.79], [-5.35, 4.68, 8.33], [0.0, 0.69, 8.58], [-0.0, 3.31, 8.62], [0.0, 2.52, 10.56], [-5.35, 6.72, 10.54], [1.78, 4.14, 10.39], [-5.35, 5.15, 12.23], [0.0, 1.04, 12.23], [0.0, 3.61, 12.23], [0.0, 2.58, 14.01], [-5.35, 6.69, 14.01], [1.78, 4.11, 14.01], [-5.35, 5.15, 15.79], [0.0, 1.04, 15.79], [0.0, 3.61, 15.79], [0.0, 2.58, 17.57], [-5.35, 6.69, 17.57], [1.78, 4.11, 17.57], [-5.35, 5.15, 19.36], [0.0, 1.04, 19.36], [0.0, 3.61, 19.36], [0.02, 2.58, 21.08], [-5.29, 6.64, 21.25], [1.69, 4.04, 21.07], [-5.18, 5.21, 22.97], [0.07, 0.9, 23.0], [0.14, 3.61, 23.22], [-0.23, 2.16, 24.69], [-5.34, 6.69, 24.83], [2.27, 3.92, 25.88], [-0.0, 7.2, 7.06], [1.78, 6.06, 6.72], [-1.78, 3.34, 6.79], [1.78, 4.68, 8.33], [0.0, 5.85, 8.58], [-3.57, 3.31, 8.62], [0.0, 7.67, 10.56], [-1.78, 1.57, 10.54], [-1.78, 4.14, 10.39], [1.78, 5.15, 12.23], [-0.0, 6.19, 12.23], [-3.56, 3.61, 12.23], [-3.56, 2.58, 14.01], [-1.78, 1.54, 14.01], [-1.78, 4.11, 14.01], [1.78, 5.15, 15.79], [-0.0, 6.19, 15.79], [-3.56, 3.61, 15.79], [-3.56, 2.58, 17.57], [-1.78, 1.54, 17.57], [-1.78, 4.11, 17.57], [1.78, 5.15, 19.36], [-0.0, 6.19, 19.36], [-3.56, 3.61, 19.36], [-0.07, 7.61, 21.05], [-1.75, 1.47, 21.22], [-1.49, 4.14, 21.22], [1.79, 5.06, 22.83], [-0.14, 6.18, 22.73], [-3.39, 3.65, 22.75], [-0.04, 7.56, 24.38], [1.62, 6.24, 24.49], [-1.93, 3.6, 24.92], [-1.6, 8.52, 38.08], [-5.78, 5.73, 37.82], [-3.77, 4.29, 37.59], [-2.85, 3.62, 36.06], [-1.72, 8.6, 35.68], [-5.94, 5.86, 35.38], [-5.04, 5.21, 33.93], [-3.03, 3.75, 33.57], [-1.92, 8.75, 33.23], [-1.02, 8.1, 31.8], [-5.25, 5.36, 31.45], [-3.24, 3.9, 31.09], [-3.24, 9.7, 29.68], [-1.22, 8.24, 29.34], [-5.45, 5.5, 29.0], [-4.56, 4.84, 27.49], [-3.41, 9.82, 27.27], [-1.35, 8.37, 26.91], [1.07, 4.65, 38.08], [0.46, 7.02, 37.82], [2.46, 5.58, 37.59], [3.39, 4.91, 36.06], [0.95, 4.74, 35.68], [0.3, 7.15, 35.38], [1.2, 6.5, 33.93], [3.21, 5.04, 33.57], [0.75, 4.88, 33.23], [1.66, 4.23, 31.8], [0.98, 6.65, 31.44], [2.99, 5.2, 31.1], [-0.56, 5.84, 29.64], [1.46, 4.38, 29.34], [0.77, 6.78, 28.93], [1.67, 6.14, 27.5], [-0.81, 5.99, 27.07], [1.29, 4.52, 26.88], [-3.39, 5.94, 38.08], [-4.0, 8.31, 37.82], [-1.99, 6.87, 37.59], [-1.06, 6.2, 36.06], [-3.5, 6.03, 35.68], [-4.16, 8.43, 35.38], [-3.26, 7.78, 33.93], [-1.25, 6.33, 33.57], [-3.7, 6.17, 33.23], [-2.8, 5.52, 31.8], [-3.47, 7.94, 31.45], [-1.46, 6.48, 31.09], [-5.01, 7.12, 29.66], [-3.01, 5.67, 29.33], [-3.68, 8.08, 28.95], [-2.76, 7.42, 27.46], [-5.21, 7.2, 27.16], [-3.23, 5.8, 26.97], [-0.71, 2.08, 38.08], [-1.32, 4.45, 37.82], [0.68, 3.0, 37.59], [1.61, 2.33, 36.06], [-0.83, 2.16, 35.68], [-1.49, 4.57, 35.38], [-0.59, 3.92, 33.93], [1.43, 2.46, 33.57], [-1.03, 2.3, 33.23], [-0.12, 1.66, 31.8], [-0.8, 4.07, 31.44], [1.21, 2.62, 31.1], [-2.34, 3.26, 29.64], [-0.33, 1.81, 29.35], [-0.98, 4.23, 28.93], [-0.06, 3.57, 27.48], [-2.5, 3.42, 27.14], [-0.47, 1.9, 27.01]], "relaxed_positions_A": [[-3.56, 7.2, 7.06], [-1.78, 6.06, 6.72], [-1.78, 8.49, 6.79], [-1.78, 4.68, 8.33], [-3.56, 5.85, 8.58], [-3.57, 8.47, 8.62], [-3.56, 7.67, 10.56], [-1.78, 6.72, 10.54], [-5.35, 4.14, 10.39], [-1.78, 5.15, 12.23], [-3.56, 6.19, 12.23], [-3.56, 8.77, 12.23], [-3.56, 7.73, 14.01], [-1.78, 6.69, 14.01], [-5.35, 4.11, 14.01], [-1.78, 5.15, 15.79], [-3.56, 6.19, 15.79], [-3.56, 8.77, 15.79], [-3.56, 7.73, 17.57], [-1.78, 6.69, 17.57], [-5.35, 4.11, 17.57], [-1.78, 5.15, 19.36], [-3.56, 6.19, 19.36], [-3.56, 8.77, 19.36], [-3.57, 7.8, 21.2], [-1.86, 6.79, 20.91], [-5.46, 4.15, 21.25], [-1.68, 4.87, 23.22], [-3.33, 6.2, 23.09], [-4.09, 8.64, 23.09], [-3.34, 7.5, 24.79], [-1.47, 6.21, 24.88], [-1.81, 8.82, 24.23], [-0.0, 2.05, 7.06], [-5.35, 6.06, 6.72], [1.78, 3.34, 6.79], [-5.35, 4.68, 8.33], [0.0, 0.69, 8.58], [-0.0, 3.31, 8.62], [0.0, 2.52, 10.56], [-5.35, 6.72, 10.54], [1.78, 4.14, 10.39], [-5.35, 5.15, 12.23], [0.0, 1.04, 12.23], [0.0, 3.61, 12.23], [0.0, 2.58, 14.01], [-5.35, 6.69, 14.01], [1.78, 4.11, 14.01], [-5.35, 5.15, 15.79], [0.0, 1.04, 15.79], [0.0, 3.61, 15.79], [0.0, 2.58, 17.57], [-5.35, 6.69, 17.57], [1.78, 4.11, 17.57], [-5.35, 5.15, 19.36], [0.0, 1.04, 19.36], [0.0, 3.61, 19.36], [0.01, 2.61, 21.14], [-5.29, 6.69, 21.22], [1.7, 4.07, 21.05], [-5.19, 5.27, 23.0], [0.05, 0.96, 22.92], [0.13, 3.64, 23.2], [-0.23, 2.17, 24.69], [-5.35, 6.68, 24.74], [2.3, 3.86, 25.87], [-0.0, 7.2, 7.06], [1.78, 6.06, 6.72], [-1.78, 3.34, 6.79], [1.78, 4.68, 8.33], [0.0, 5.85, 8.58], [-3.57, 3.31, 8.62], [0.0, 7.67, 10.56], [-1.78, 1.57, 10.54], [-1.78, 4.14, 10.39], [1.78, 5.15, 12.23], [0.0, 6.19, 12.23], [-3.56, 3.61, 12.23], [-3.56, 2.58, 14.01], [-1.78, 1.54, 14.01], [-1.78, 4.11, 14.01], [1.78, 5.15, 15.79], [0.0, 6.19, 15.79], [-3.56, 3.61, 15.79], [-3.56, 2.58, 17.57], [-1.78, 1.54, 17.57], [-1.78, 4.11, 17.57], [1.78, 5.15, 19.36], [0.0, 6.19, 19.36], [-3.56, 3.61, 19.36], [-0.08, 7.64, 21.07], [-1.76, 1.52, 21.18], [-1.49, 4.19, 21.2], [1.77, 5.1, 22.82], [-0.16, 6.21, 22.7], [-3.37, 3.67, 22.76], [-0.06, 7.58, 24.38], [1.63, 6.26, 24.47], [-1.94, 3.59, 24.91], [-1.59, 8.5, 38.11], [-5.77, 5.72, 37.85], [-3.76, 4.28, 37.62], [-2.83, 3.61, 36.1], [-1.71, 8.59, 35.71], [-5.93, 5.84, 35.41], [-5.03, 5.19, 33.96], [-3.02, 3.74, 33.61], [-1.91, 8.73, 33.26], [-1.0, 8.08, 31.83], [-5.23, 5.34, 31.49], [-3.21, 3.88, 31.12], [-3.21, 9.69, 29.7], [-1.19, 8.22, 29.35], [-5.42, 5.47, 29.02], [-4.54, 4.83, 27.52], [-3.39, 9.81, 27.28], [-1.37, 8.37, 26.92], [1.08, 4.64, 38.11], [0.47, 7.01, 37.85], [2.48, 5.56, 37.62], [3.41, 4.89, 36.1], [0.97, 4.73, 35.71], [0.31, 7.13, 35.41], [1.21, 6.48, 33.96], [3.22, 5.03, 33.61], [0.77, 4.87, 33.26], [1.67, 4.22, 31.83], [1.0, 6.63, 31.47], [3.01, 5.17, 31.13], [-0.55, 5.82, 29.65], [1.48, 4.36, 29.34], [0.8, 6.77, 28.93], [1.7, 6.12, 27.49], [-0.78, 5.98, 27.12], [1.3, 4.49, 26.83], [-3.37, 5.93, 38.11], [-3.98, 8.3, 37.85], [-1.98, 6.85, 37.62], [-1.05, 6.18, 36.1], [-3.49, 6.01, 35.71], [-4.15, 8.42, 35.41], [-3.25, 7.77, 33.96], [-1.23, 6.31, 33.61], [-3.69, 6.16, 33.26], [-2.79, 5.51, 31.83], [-3.45, 7.92, 31.48], [-1.44, 6.46, 31.13], [-5.0, 7.1, 29.68], [-2.99, 5.65, 29.34], [-3.65, 8.06, 28.97], [-2.73, 7.41, 27.5], [-5.19, 7.18, 27.2], [-3.21, 5.81, 26.95], [-0.7, 2.06, 38.11], [-1.31, 4.43, 37.85], [0.7, 2.99, 37.62], [1.62, 2.32, 36.1], [-0.82, 2.15, 35.71], [-1.47, 4.56, 35.41], [-0.57, 3.91, 33.96], [1.44, 2.45, 33.61], [-1.01, 2.29, 33.26], [-0.11, 1.64, 31.83], [-0.78, 4.06, 31.46], [1.24, 2.6, 31.13], [-2.32, 3.24, 29.65], [-0.31, 1.78, 29.36], [-0.96, 4.21, 28.93], [-0.04, 3.54, 27.47], [-2.49, 3.4, 27.14], [-0.45, 1.86, 27.0]], "largest_force_eV_per_A": 0.055}, "notes_on_the_results": {"warnings": ["The joined cell has rearranged, moving an atom of O in HfO₂ by 1.3 Å, and another search could end elsewhere.", "The crystals have begun to react or mix, and the values include that. These atoms have lost at least half of their shortest bonds to their own crystal, and are bonded to the other: 1 O of HfO₂ (from Hf to B)."]}, "run_times": ["structure search with the learned potential PET-MAD and D3 (171 atoms): 418 s on 16 vCPUs (AMD EPYC).", "r²SCAN+rVV10 potentials and edges of a bulk crystal in our DFT code (6 atoms): 4 s on 16 vCPUs (AMD EPYC).", "HSE06 band edges of a bulk crystal in our DFT code (6 atoms): 7 s on 16 vCPUs (AMD EPYC).", "r²SCAN+rVV10 relaxation of a slab in our DFT code, 3 runs (72 to 171 atoms): 105 to 1,007 s each on 16 vCPUs (AMD EPYC).", "r²SCAN+rVV10 single point of a slab in our DFT code, 3 runs (72 to 171 atoms): 64 to 481 s each on 16 vCPUs (AMD EPYC)."]}